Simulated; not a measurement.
{"series": "Domain walls in MgS, on its own relaxed lattice", "what_changes": "the wall", "about": "These values are gathered from the members' own records, and the series may have further members that aren't given here. A pair of members is compared in the methods that have both. The methods disagree on it if two put it in opposite orders, each by more than any stated margin, and it's otherwise too close to tell if one is within that margin. Signs are counted likewise. A percentage is null where the mean size is within the margin. Agreement between methods doesn't show that they're right.", "quantities": [{"quantity": "the wall's energy, in mJ/m²", "methods_and_checks": ["Plane-wave PAW DFT at 0 K in the DFT code. r²SCAN+rVV10, r²SCAN and PBEsol each have their own structures, and the LDA and HSE06 are single points on the first's, scaled to their own lattices. No directly measured wall energy was found to check these against."], "members": [{"member": "180° wall on (10-10), the zigzag inversion boundary IDB*", "r²SCAN+rVV10": 90.6, "r²SCAN": 82.7, "PBEsol": 80.3, "LDA": 89.9, "HSE06": 76.3}, {"member": "180° wall on (11-20), the armchair inversion boundary", "r²SCAN+rVV10": 106.3, "r²SCAN": 97.1, "PBEsol": 94.4, "LDA": 105.2, "HSE06": 89.7}, {"member": "180° wall on (21-30), an IDB* with a kink every 2½ cells, whose step moves those kinks", "r²SCAN+rVV10": 103.9, "r²SCAN": 94.8, "PBEsol": 92.2, "LDA": 102.8, "HSE06": 87.6}, {"member": "180° wall on (31-40), an IDB* with a kink every 3½ cells, whose step moves those kinks", "r²SCAN+rVV10": 101.4, "r²SCAN": 92.6, "PBEsol": 90.0, "LDA": 100.5, "HSE06": 85.5}], "agreement": {"margin": 2.0, "all methods": {"on_each_member's_sign": {"agree": 4, "disagree": 0}, "on_each_pair's_order": {"agree": 6, "disagree": 0}}, "r²SCAN against r²SCAN+rVV10": {"on_each_member's_sign": {"agree": 4, "disagree": 0}, "on_each_pair's_order": {"agree": 6, "disagree": 0}, "mean_difference": -8.75, "mean_absolute_difference_as_percent_of_the_mean_size": 8.7, "mean_absolute_difference_in_changes_between_members_as_percent_of_their_mean_size": 8.5}, "PBEsol against r²SCAN+rVV10": {"on_each_member's_sign": {"agree": 4, "disagree": 0}, "on_each_pair's_order": {"agree": 6, "disagree": 0}, "mean_difference": -11.3, "mean_absolute_difference_as_percent_of_the_mean_size": 11.3, "mean_absolute_difference_in_changes_between_members_as_percent_of_their_mean_size": 10.3}, "LDA against r²SCAN+rVV10": {"on_each_member's_sign": {"agree": 4, "disagree": 0}, "on_each_pair's_order": {"agree": 6, "disagree": 0}, "mean_difference": -0.95, "mean_absolute_difference_as_percent_of_the_mean_size": 0.9, "mean_absolute_difference_in_changes_between_members_as_percent_of_their_mean_size": 2.8}, "HSE06 against r²SCAN+rVV10": {"on_each_member's_sign": {"agree": 4, "disagree": 0}, "on_each_pair's_order": {"agree": 6, "disagree": 0}, "mean_difference": -15.8, "mean_absolute_difference_as_percent_of_the_mean_size": 15.7, "mean_absolute_difference_in_changes_between_members_as_percent_of_their_mean_size": 14.7}}}, {"quantity": "the barrier to one step of the whole wall, in mJ/m²", "methods_and_checks": ["Plane-wave PAW DFT at 0 K in the DFT code. r²SCAN+rVV10, r²SCAN and PBEsol each have their own structures, and the LDA and HSE06 are single points on the first's, scaled to their own lattices. These barriers are for a periodic cell, and none has been checked against a measurement. In AlN eight defects' effects on one changed by 100% of their mean size, on average, in a cell of twice the area."], "members": [{"member": "180° wall on (10-10), the zigzag inversion boundary IDB*", "r²SCAN+rVV10": 190.9, "r²SCAN": 190.2, "PBEsol": 173.1, "LDA": 183.2, "HSE06": 185.8}, {"member": "180° wall on (11-20), the armchair inversion boundary", "r²SCAN+rVV10": 104.2, "r²SCAN": 104.1, "PBEsol": 94.4, "LDA": 100.0, "HSE06": 101.8}, {"member": "180° wall on (21-30), an IDB* with a kink every 2½ cells, whose step moves those kinks", "r²SCAN+rVV10": 68.4, "r²SCAN": 68.3, "PBEsol": 61.9, "LDA": 65.6, "HSE06": 66.7}, {"member": "180° wall on (31-40), an IDB* with a kink every 3½ cells, whose step moves those kinks", "r²SCAN+rVV10": 50.2, "r²SCAN": 50.2, "PBEsol": 45.4, "LDA": 48.2, "HSE06": 49.0}], "agreement": {"margin": 2.0, "all methods": {"on_each_member's_sign": {"agree": 4, "disagree": 0}, "on_each_pair's_order": {"agree": 6, "disagree": 0}}, "r²SCAN against r²SCAN+rVV10": {"on_each_member's_sign": {"agree": 4, "disagree": 0}, "on_each_pair's_order": {"agree": 6, "disagree": 0}, "mean_difference": -0.225, "mean_absolute_difference_as_percent_of_the_mean_size": 0.2, "mean_absolute_difference_in_changes_between_members_as_percent_of_their_mean_size": 0.5}, "PBEsol against r²SCAN+rVV10": {"on_each_member's_sign": {"agree": 4, "disagree": 0}, "on_each_pair's_order": {"agree": 6, "disagree": 0}, "mean_difference": -9.73, "mean_absolute_difference_as_percent_of_the_mean_size": 9.4, "mean_absolute_difference_in_changes_between_members_as_percent_of_their_mean_size": 9.2}, "LDA against r²SCAN+rVV10": {"on_each_member's_sign": {"agree": 4, "disagree": 0}, "on_each_pair's_order": {"agree": 6, "disagree": 0}, "mean_difference": -4.18, "mean_absolute_difference_as_percent_of_the_mean_size": 4.0, "mean_absolute_difference_in_changes_between_members_as_percent_of_their_mean_size": 4.0}, "HSE06 against r²SCAN+rVV10": {"on_each_member's_sign": {"agree": 4, "disagree": 0}, "on_each_pair's_order": {"agree": 6, "disagree": 0}, "mean_difference": -2.6, "mean_absolute_difference_as_percent_of_the_mean_size": 2.5, "mean_absolute_difference_in_changes_between_members_as_percent_of_their_mean_size": 2.7}}}]}